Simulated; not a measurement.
{"formula": "NaBi3O2(PO4)2", "space_group": "P1", "property": "orbital make-up of the electronic states", "method": {"name": "r²SCAN, with Löwdin's projections of the states", "program": "our DFT code", "known_error": "In our tests on 61 crystals, our DFT code and VASP agreed within 0.05 eV on a centre and 1 point on a share nine times in ten, but another choice of orbitals often changes a share by 10 to 60% of itself, and typically moves a centre by 0.1 eV, or by 0.3 for an early metal's d and 0.7 for a metal's p."}, "notes": ["Our DFT code projects the states on free atoms' orbitals, made orthogonal by Löwdin's method, and our own script averages over energy, so counts and shares are approximate.", "A shell's centre is the mean energy of the middle 80% of its filled states, over all its element's atoms, and its marks are the means around their 10% and 90% points. Its count includes its share of the bonds, so a formally empty shell has one too.", "What a shell has below the lowest energy that is counted, as in the 2s bands of N, O and F, is left out, so its count can be short.", "Energies are from the valence-band top, and states are counted down to −12 eV, or −17 for Bi 6s. A shell may have gaps between its marks, so its centre is a mean and needn't be a level. Weight in a distant band can pull a mark far out, and the centre too.", "The shares of the highest filled and the lowest empty state are means over any states that are degenerate with them. Those within 0.3 eV can differ, since a flatter band nearby can outweigh that state.", "The rest of the states lies in shells that aren't named, such as most elements' outer s, or in no orbital, as between the atoms. Most metals' empty p shells aren't projected on, so their neighbours' counts and shares take in part of that weight.", "These states are calculated without spin–orbit coupling, which would split Bi 6p.", "The remaining notes are on the crystal's structure and ground state.", "With spin–orbit coupling a gap in r²SCAN is usually too narrow, so it needn't be nearer the real one than the gap without."], "structure": {"cell": {"a": 5.614, "b": 6.704, "c": 6.942, "alpha": 107.2, "beta": 109.1, "gamma": 99.65}, "sites": [["Na", "1a", 0, 0, 0], ["Bi", "1a", 0.2211, 0.5581, 0.1049], ["Bi", "1a", 0.4517, 0.169, 0.7579], ["Bi", "1a", 0.7856, 0.3788, 0.3477], ["P", "1a", 0.4348, 0.6313, 0.6914], ["P", "1a", 0.8289, 0.9445, 0.4355], ["O", "1a", 0.0101, 0.9706, 0.6672], ["O", "1a", 0.2551, 0.4897, 0.7622], ["O", "1a", 0.254, 0.6014, 0.4545], ["O", "1a", 0.38, 0.2877, 0.0816], ["O", "1a", 0.5253, 0.8731, 0.8441], ["O", "1a", 0.5995, 0.0434, 0.4365], ["O", "1a", 0.6682, 0.5423, 0.6961], ["O", "1a", 0.7056, 0.6961, 0.2893], ["O", "1a", 0.8582, 0.3187, 0.0417], ["O", "1a", 0.9897, 0.0622, 0.3383]], "relaxed_in": "r²SCAN", "starting_structure": "a guess, made by putting other elements into another crystal's structure, and relaxing or resizing it with learned potentials"}, "values": {"filled_shells": {"Bi 6s": {"electrons_per_atom": 1.8, "centre_eV": -7.89, "lower_mark_eV": -10.0, "upper_mark_eV": -0.8}, "Bi 6p": {"electrons_per_atom": 1.3, "centre_eV": -3.67, "lower_mark_eV": -6.4, "upper_mark_eV": -1.2}, "P 3p": {"electrons_per_atom": 1.0, "centre_eV": -5.06, "lower_mark_eV": -6.2, "upper_mark_eV": -2.9}, "O 2p": {"electrons_per_atom": 5.0, "centre_eV": -2.7, "lower_mark_eV": -6.3, "upper_mark_eV": -0.7}}, "shares_within_0.3_eV_of_the_valence_band_top_percent": {"O 2p": 80, "Bi 6s": 13, "Bi 6p": 4, "the rest": 2}, "shares_within_0.3_eV_of_the_conduction_band_bottom_percent": {"Bi 6p": 72, "O 2p": 8, "Bi 6s": 1, "P 3p": 1, "the rest": 18}, "shares_of_the_highest_filled_state_percent": {"O 2p": 79, "Bi 6s": 15, "Bi 6p": 4, "the rest": 2}, "shares_of_the_lowest_empty_state_percent": {"Bi 6p": 74, "O 2p": 7, "P 3p": 1, "Bi 6s": 1, "the rest": 18}}, "ground_state": {"method": "r²SCAN", "program": "our DFT code", "energy_above_hull_meV_per_atom": 0, "magnetic_order": "none"}, "notes_on_the_results": {"notes": ["The remaining notes are on the crystal's structure and ground state.", "Without spin–orbit coupling, a wide gap in r²SCAN of an oxide of Bi is typically within about 10% of the measured edge of absorption."]}, "run_times": {"this_property": ["Our DFT code, r²SCAN single point with density of states (16 atoms, 80 k-points, 891-point k-mesh for the density of states): 3.3 min on 16 vCPUs (Intel Xeon)."]}}